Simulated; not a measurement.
{"series": "A monolayer of SnSe, of SnS's type", "what_changes": "the density of added electrons", "about": "These values are gathered from the members' own records, and the series may have further members that aren't given here. A pair of members is compared in the methods that have both. The methods disagree on it if two put it in opposite orders, each by more than any stated margin, and it's otherwise too close to tell if one is within that margin. Signs are counted likewise. A percentage is null where the mean size is within the margin. Agreement between methods doesn't show that they're right.", "quantities": [{"quantity": "the energy of the top of the reversal over the polar form, in meV per cell", "methods_and_checks": ["Plane-wave PAW DFT in VASP, for free-standing layers with static nuclei, each in its method's own structure. Each layer's type of structure is assumed, and it may never have been made in that form. The top of the reversal is the highest point of the path by which every cell reverses at once, with the lattice held and with no field or carriers. The response to carriers wasn't checked against measurements in these layers. The atoms are held."], "members": [{"member": "−10×10¹³ electrons/cm²", "r²SCAN+rVV10": 51.39}, {"member": "−3×10¹³ electrons/cm²", "r²SCAN+rVV10": 59.22}, {"member": "−1×10¹³ electrons/cm²", "r²SCAN+rVV10": 63.72}, {"member": "0×10¹³ electrons/cm²", "r²SCAN+rVV10": 66.5}, {"member": "+1×10¹³ electrons/cm²", "r²SCAN+rVV10": 60.36}, {"member": "+3×10¹³ electrons/cm²", "r²SCAN+rVV10": 49.51}]}]}